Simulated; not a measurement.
{"material": "Fddd InOF(011) on C2/c Y₂GeO₅(10-1)", "family": "junctions of semiconductors and insulators", "design": {"substrate": "Y2GeO5", "film": "InOF", "fit": 1}, "method": "One abrupt interface between two stoichiometric slabs in vacuum, at 0 K, with the film strained to the substrate. Indices are on the axes of each space group's standard setting. Each crystal was relaxed beforehand in r²SCAN+rVV10 in VASP. The learned potential PET-MAD ranked its faces and endings, and with D3 chose the arrangement, and but for magnetic metals and some other magnets set the film's thinning and inner displacements and each slab's far face, which DFT holds as they are. r²SCAN+rVV10 in our DFT code (PAW, 480 eV, dipole correction) relaxed up to 6 Å on each side of the interface, and the same atoms of each slab alone, for up to three pairs of endings. The values are those of the pair with the highest work of separation less the cost of its two cuts, which is the potential's less what the bare slabs gain in DFT. Band edges are those of the unstrained bulk crystals in HSE06, plus any spin–orbit shift from r²SCAN in VASP, lined up by the atoms' potentials in each slab's middle, and followed to the interface along any field there.", "check_against_measurements": {"summary": "The valence offsets were compared with published measurements on 103 pairs, whatever face was measured, and the conduction offsets on 40, many of them derived from measured gaps. They were 0.91 and 0.93 eV off (root mean square). Half of the valence offsets were within 0.38 eV, but 19 missed by over 1 eV, and the worst by 3.9 eV. Sorted afterwards, those with a face that is said to be made neutral by a partly filled plane, or with a warning of a field, did no better than predicting no change, and those with a gap of over 6 eV were about 1.2 eV off. The work and the dipole are unchecked. About a fifth of the library was added after this comparison: most of its magnets, ordered alloys and semimetals, every crystal of over 24 atoms, and those with Pr, Nd or a noble gas.", "properties": {"valence offset": {"bar": "missed, with a mean error in a change of 0.92 eV, against a bar of 0.35 and 1.76 for predicting no change", "least_change_taken_as_resolved": "0.95 eV"}, "conduction offset": {"bar": "missed, with a mean error in a change of 0.70 eV, against a bar of 0.35 and 1.42 for predicting no change", "least_change_taken_as_resolved": "0.95 eV"}}}, "known_limit": "Our DFT code often warns that a k-mesh, which is shifted off Γ, lacks the crystal's symmetry. For 107 bulk crystals with that warning, the HSE06 gaps were within 0.1 eV of VASP's. Its effect on the slabs is untested.", "warnings": ["Only those faces of Y₂GeO₅ that have small cells were tried, so it may have one of lower energy.", "Nothing tests how far the two crystals would react in time, or whether this interface could be grown. Other faces, endings or oxygen contents can give very different values."], "caution": "Some of these results are doubtful; see the notes after them.", "substrate": {"formula": "Y2GeO5", "space_group": "C2/c", "lattice_lengths_A": [14.874, 6.804, 10.409], "face": "(10-1)", "cells_in_the_ending": 1, "outer_planes_before_relaxing": "O₂, Y₂O₂ at 0.4 Å, Ge₂O₂ at 1.0 Å, Y₂O₂ at 1.9 Å", "on_the_relaxed_bare_face": "each element's outermost atom lies at a depth of 0.0 Å for O, 0.7 Å for Y and 0.9 Å for Ge", "hse06_gap_eV": 5.86, "r2scan_rvv10_gap_without_spin_orbit_coupling_eV": 4.73, "spin_orbit_coupling_included": true, "bare_ionisation_energy_eV": 8.14, "bare_electron_affinity_eV": 2.28}, "film": {"formula": "InOF", "space_group": "Fddd", "lattice_lengths_A": [7.045, 8.39, 10.218], "face": "(011)", "cells_in_the_ending": 1, "outer_planes_before_relaxing": "F, O₂ at 0.9 Å, In₂ at 1.3 Å, F₂ at 1.6 Å (the cut goes through a plane of F₂, and leaves it partly filled, with F)", "on_the_relaxed_bare_face": "each element's outermost atom lies at a depth of 0.0 Å for F, 0.5 Å for O and 1.0 Å for In", "note": "The lattice lengths are the unstrained crystal's, and the bare levels the strained film's.", "hse06_gap_eV": 3.14, "r2scan_rvv10_gap_without_spin_orbit_coupling_eV": 2.12, "spin_orbit_coupling_included": true, "bare_ionisation_energy_eV": 8.14, "bare_electron_affinity_eV": 5.0}, "fit": "2 cells of InOF(011) on 1 of Y₂GeO₅(10-1), with [100] along [010], in 87.6 Å² and 272 atoms; the film is strained by −2.6% and −3.4% in the plane and +2.8% along its normal", "values": {"valence_offset_eV": -0.24, "conduction_offset_eV": -2.96, "work_of_separation_J_per_m2": 1.38, "shortest_distance_across_A": 2.11, "interface_dipole_eV": -0.24, "alignment": "staggered (type II), with the lower conduction edge in InOF and the higher valence edge in Y₂GeO₅"}, "standard_errors": {}, "definitions": {"valence_offset_eV": "The film's valence edge less the substrate's.", "conduction_offset_eV": "The film's conduction edge less the substrate's.", "work_of_separation_J_per_m2": "The energy to part the interface into two relaxed slabs, with the film still strained.", "shortest_distance_across_A": "The shortest distance between an atom of the substrate and one of the film.", "interface_dipole_eV": "How far joining raises the film's levels against the substrate's, from where a common vacuum level puts them."}, "search": ["the learned potential PET-MAD, with D3's dispersion, relaxed 32 placings, and has a work of separation of 1.43 J/m² for this one", "Y₂GeO₅ ends, before relaxing and in one cell of its face, in O₂, Y₂O₂ at 0.4 Å, Ge₂O₂ at 1.0 Å, Y₂O₂ at 1.9 Å", "InOF ends, before relaxing and in one cell of its face, in F, O₂ at 0.9 Å, In₂ at 1.3 Å, F₂ at 1.6 Å (the cut goes through a plane of F₂, and leaves it partly filled, with F)"], "other_endings": [], "bonding": "shortest distance across 2.11 Å (In–O, the film's atom first); contacts within 1.17 times their covalent radii and 0.7 Å of both atoms' shortest: In–O 4.6 per nm² at 2.11–2.21 Å, F–Y 2.3 per nm² at 2.16–2.35 Å, O–Y 3.4 per nm² at 2.26–2.60 Å", "structure": {"cell_A": [[6.804, 0.0, 0.0], [0.0, 12.879, 0.0], [0.0, 0.0, 53.76]], "symbols": "O O O O Y Y O O Ge Ge Y Y O O O O O O O O Y Y Ge Ge O O Y Y O O O O O O O O Y Y O O Ge Ge Y Y O O O O O O O O Y Y Ge Ge O O Y Y O O O O O O O O Y Y O O Ge Ge Y Y O O O O O O O O Y Y Ge Ge O O Y Y O O O O O O O O Y Y O O Ge Ge Y Y O O O O O O O O Y Y Ge Ge O O Y Y O O O O F O O In In F F In In O O F F O O In In F F In In O O F F O O In In F F In In O O F F O O In In F F In In O O F F O O In In F F In In O O F F O O In In F F In In O O F F O O In In F F In In O O F F O O In In F F In In O O F F O O In In F F In In O O F F O O In In F F In In O O F F O O In In F F In In O O F F O O In In F F In In O O F", "substrate_atoms": 128, "positions_from_the_learned_potential_A": [[1.63, 6.47, 6.99], [1.79, 0.03, 6.99], [0.5, 9.28, 6.82], [2.93, 2.85, 6.85], [1.6, 4.4, 7.59], [1.81, 10.84, 7.58], [3.9, 10.44, 7.88], [6.31, 4.01, 7.88], [0.85, 7.83, 7.71], [2.56, 1.39, 7.73], [5.95, 1.99, 8.69], [4.25, 8.42, 8.69], [1.99, 8.57, 8.9], [1.4, 2.13, 8.9], [3.96, 0.9, 8.7], [6.25, 7.34, 8.68], [6.32, 12.65, 9.28], [3.88, 6.21, 9.29], [1.36, 4.98, 9.78], [2.04, 11.42, 9.78], [4.31, 11.71, 9.65], [5.9, 5.28, 9.65], [2.77, 5.74, 10.55], [0.63, 12.18, 10.54], [6.06, 3.07, 10.52], [4.14, 9.51, 10.52], [1.75, 9.24, 11.05], [1.66, 2.79, 11.05], [3.41, 4.28, 11.27], [6.8, 10.72, 11.27], [2.37, 7.05, 11.59], [1.04, 0.61, 11.59], [4.43, 12.03, 11.94], [5.78, 5.59, 11.94], [3.41, 1.9, 12.29], [6.79, 8.34, 12.29], [5.05, 9.83, 12.5], [5.15, 3.39, 12.5], [0.67, 3.07, 12.98], [2.73, 9.5, 12.98], [4.05, 0.45, 13.03], [6.16, 6.89, 13.03], [2.51, 7.35, 13.8], [0.89, 0.91, 13.8], [5.44, 1.17, 13.86], [4.77, 7.61, 13.86], [0.49, 6.39, 14.26], [2.91, 12.83, 14.26], [2.91, 5.19, 14.37], [0.49, 11.63, 14.37], [4.77, 10.41, 14.77], [5.44, 3.97, 14.77], [0.89, 4.23, 14.83], [2.51, 10.67, 14.83], [6.16, 11.14, 15.61], [4.05, 4.7, 15.61], [2.73, 8.52, 15.65], [0.67, 2.08, 15.65], [5.15, 1.76, 16.14], [5.05, 8.2, 16.14], [6.79, 9.68, 16.35], [3.41, 3.24, 16.35], [5.75, 12.45, 16.66], [4.46, 6.01, 16.66], [1.05, 4.54, 17.08], [2.35, 10.98, 17.08], [0.01, 7.31, 17.39], [3.39, 0.87, 17.39], [1.65, 2.36, 17.6], [1.75, 8.8, 17.6], [4.07, 8.48, 18.09], [6.13, 2.04, 18.09], [0.65, 5.86, 18.13], [2.75, 12.3, 18.13], [5.91, 12.76, 18.9], [4.29, 6.32, 18.9], [2.03, 6.58, 18.97], [1.37, 0.14, 18.97], [3.89, 11.8, 19.37], [6.31, 5.36, 19.37], [6.31, 10.6, 19.47], [3.89, 4.16, 19.47], [1.37, 2.94, 19.88], [2.03, 9.38, 19.88], [4.29, 9.64, 19.94], [5.91, 3.2, 19.94], [2.75, 3.67, 20.71], [0.65, 10.11, 20.71], [6.13, 1.05, 20.76], [4.07, 7.49, 20.76], [1.75, 7.17, 21.24], [1.65, 0.73, 21.24], [3.44, 2.19, 21.36], [6.78, 8.65, 21.39], [2.38, 4.96, 21.81], [1.1, 11.43, 21.72], [4.34, 9.9, 22.16], [5.83, 3.47, 22.17], [3.3, 12.68, 22.67], [6.78, 6.25, 22.34], [5.03, 7.7, 22.67], [5.18, 1.28, 22.67], [0.74, 1.13, 23.17], [2.7, 7.46, 23.28], [4.14, 11.23, 23.22], [6.19, 4.83, 23.16], [2.54, 5.36, 24.17], [1.19, 11.92, 24.03], [5.64, 11.99, 23.73], [4.77, 5.57, 23.92], [0.39, 4.53, 24.57], [3.26, 10.87, 24.71], [2.79, 3.17, 24.74], [0.75, 9.79, 24.42], [4.94, 8.3, 24.85], [5.33, 1.82, 24.83], [0.77, 2.19, 25.17], [2.63, 8.6, 25.24], [6.38, 9.09, 25.5], [4.01, 2.53, 25.8], [3.13, 6.49, 26.01], [0.49, 0.09, 25.82], [5.21, 12.46, 25.93], [5.57, 5.99, 26.12], [0.52, 7.7, 25.96], [3.38, 0.95, 26.31], [5.78, 10.34, 26.55], [4.84, 3.85, 26.57], [1.28, 0.35, 46.94], [4.79, 0.88, 46.37], [3.12, 4.13, 46.3], [4.67, 2.89, 45.74], [3.08, 12.66, 45.88], [2.61, 1.75, 45.1], [6.01, 11.07, 46.08], [6.53, 0.21, 45.38], [1.44, 3.53, 45.19], [6.59, 2.33, 44.94], [1.41, 12.02, 44.67], [4.32, 3.02, 43.66], [4.14, 12.32, 44.01], [1.45, 3.44, 43.0], [6.48, 0.32, 43.06], [1.32, 11.99, 42.51], [6.5, 2.36, 42.59], [5.86, 4.32, 42.14], [2.4, 0.93, 42.29], [3.11, 2.87, 41.84], [4.76, 12.57, 41.94], [3.11, 11.42, 41.42], [4.84, 1.76, 41.43], [0.58, 11.97, 40.55], [0.58, 2.31, 40.54], [4.85, 12.53, 39.67], [3.12, 2.86, 39.66], [4.81, 1.72, 39.21], [3.16, 11.38, 39.21], [2.27, 0.39, 38.88], [5.68, 3.61, 38.88], [6.56, 11.94, 38.55], [1.4, 2.27, 38.55], [6.51, 1.13, 38.09], [1.44, 4.35, 38.1], [3.98, 1.68, 37.22], [3.98, 11.34, 37.21], [1.45, 2.24, 36.33], [6.52, 11.9, 36.33], [1.41, 4.32, 35.88], [6.56, 1.1, 35.87], [5.68, 2.98, 35.55], [2.28, 12.64, 35.55], [3.16, 1.65, 35.22], [4.8, 11.31, 35.22], [3.11, 3.72, 34.76], [4.84, 0.5, 34.77], [0.58, 4.27, 33.88], [0.58, 1.05, 33.88], [4.8, 11.26, 32.96], [3.07, 1.62, 32.99], [4.74, 0.47, 32.56], [3.07, 3.73, 32.6], [2.3, 12.05, 32.07], [5.79, 2.26, 32.27], [6.48, 4.21, 31.9], [1.33, 1.08, 31.89], [6.48, 12.73, 31.51], [1.42, 3.14, 31.41], [4.1, 0.44, 30.45], [4.15, 3.57, 30.79], [1.27, 0.98, 29.63], [6.4, 4.31, 29.71], [1.26, 3.16, 29.18], [6.27, 12.8, 29.39], [5.64, 1.79, 28.61], [1.99, 11.53, 28.33], [3.03, 0.53, 28.48], [4.61, 3.83, 28.72], [3.04, 2.59, 28.33], [4.7, 12.15, 28.13], [0.67, 3.01, 27.16], [1.28, 6.79, 46.94], [4.79, 7.32, 46.37], [3.12, 10.57, 46.3], [4.67, 9.33, 45.74], [3.08, 6.22, 45.88], [2.61, 8.19, 45.1], [6.01, 4.63, 46.08], [6.53, 6.65, 45.38], [1.44, 9.97, 45.19], [6.59, 8.77, 44.94], [1.41, 5.58, 44.67], [4.32, 9.46, 43.66], [4.14, 5.88, 44.01], [1.45, 9.88, 43.0], [6.48, 6.76, 43.06], [1.32, 5.55, 42.51], [6.5, 8.8, 42.59], [5.86, 10.76, 42.14], [2.4, 7.37, 42.29], [3.11, 9.31, 41.84], [4.76, 6.13, 41.94], [3.11, 4.98, 41.42], [4.84, 8.2, 41.43], [0.58, 5.53, 40.55], [0.58, 8.74, 40.54], [4.85, 6.09, 39.67], [3.12, 9.3, 39.66], [4.81, 8.16, 39.21], [3.16, 4.94, 39.21], [2.27, 6.82, 38.88], [5.68, 10.05, 38.88], [6.56, 5.5, 38.55], [1.4, 8.71, 38.55], [6.51, 7.57, 38.09], [1.44, 10.79, 38.1], [3.98, 8.12, 37.22], [3.98, 4.9, 37.21], [1.45, 8.68, 36.33], [6.52, 5.46, 36.33], [1.41, 10.76, 35.88], [6.56, 7.54, 35.87], [5.68, 9.42, 35.55], [2.28, 6.2, 35.55], [3.16, 8.09, 35.22], [4.8, 4.87, 35.22], [3.11, 10.16, 34.76], [4.84, 6.94, 34.77], [0.58, 10.71, 33.88], [0.58, 7.49, 33.88], [4.83, 4.83, 33.04], [3.11, 8.09, 33.0], [4.79, 6.91, 32.56], [3.11, 10.16, 32.56], [2.46, 5.67, 32.12], [5.6, 8.83, 32.08], [6.55, 10.67, 31.91], [1.44, 7.48, 31.88], [6.57, 6.32, 31.54], [1.43, 9.56, 31.45], [4.28, 7.12, 30.48], [3.62, 10.14, 30.23], [1.38, 7.53, 29.61], [6.47, 10.63, 29.64], [1.54, 9.64, 29.25], [6.26, 6.5, 29.44], [5.91, 8.29, 28.31], [2.45, 4.98, 29.23], [2.68, 6.74, 28.07], [4.74, 10.02, 28.41], [2.97, 8.95, 27.72], [4.69, 5.94, 28.17], [0.54, 5.78, 27.6]], "relaxed_positions_A": [[1.63, 6.47, 6.99], [1.79, 0.03, 6.99], [0.5, 9.28, 6.82], [2.93, 2.85, 6.85], [1.6, 4.4, 7.59], [1.81, 10.84, 7.58], [3.9, 10.44, 7.88], [6.31, 4.01, 7.88], [0.85, 7.83, 7.71], [2.56, 1.39, 7.73], [5.95, 1.99, 8.69], [4.25, 8.42, 8.69], [1.99, 8.57, 8.9], [1.4, 2.13, 8.9], [3.96, 0.9, 8.7], [6.25, 7.34, 8.68], [6.32, 12.65, 9.28], [3.88, 6.21, 9.29], [1.36, 4.98, 9.78], [2.04, 11.42, 9.78], [4.31, 11.71, 9.65], [5.9, 5.28, 9.65], [2.77, 5.74, 10.55], [0.63, 12.18, 10.54], [6.06, 3.07, 10.52], [4.14, 9.51, 10.52], [1.75, 9.24, 11.05], [1.66, 2.79, 11.05], [3.41, 4.28, 11.27], [6.8, 10.72, 11.27], [2.37, 7.05, 11.59], [1.04, 0.61, 11.59], [4.43, 12.03, 11.94], [5.78, 5.59, 11.94], [3.41, 1.9, 12.29], [6.79, 8.34, 12.29], [5.05, 9.83, 12.5], [5.15, 3.39, 12.5], [0.67, 3.07, 12.98], [2.73, 9.5, 12.98], [4.05, 0.45, 13.03], [6.16, 6.89, 13.03], [2.51, 7.35, 13.8], [0.89, 0.91, 13.8], [5.44, 1.17, 13.86], [4.77, 7.61, 13.86], [0.49, 6.39, 14.26], [2.91, 12.83, 14.26], [2.91, 5.19, 14.37], [0.49, 11.63, 14.37], [4.77, 10.41, 14.77], [5.44, 3.97, 14.77], [0.89, 4.23, 14.83], [2.51, 10.67, 14.83], [6.16, 11.14, 15.61], [4.05, 4.7, 15.61], [2.73, 8.52, 15.65], [0.67, 2.08, 15.65], [5.15, 1.76, 16.14], [5.05, 8.2, 16.14], [6.79, 9.68, 16.35], [3.41, 3.24, 16.35], [5.75, 12.45, 16.66], [4.46, 6.01, 16.66], [1.05, 4.54, 17.08], [2.35, 10.98, 17.08], [0.01, 7.31, 17.39], [3.39, 0.87, 17.39], [1.65, 2.36, 17.6], [1.75, 8.8, 17.6], [4.07, 8.48, 18.09], [6.13, 2.04, 18.09], [0.65, 5.86, 18.13], [2.75, 12.3, 18.13], [5.91, 12.76, 18.9], [4.29, 6.32, 18.9], [2.03, 6.58, 18.97], [1.37, 0.14, 18.97], [3.89, 11.8, 19.37], [6.31, 5.36, 19.37], [6.31, 10.6, 19.47], [3.89, 4.16, 19.47], [1.37, 2.94, 19.88], [2.03, 9.38, 19.88], [4.29, 9.64, 19.94], [5.91, 3.2, 19.94], [2.75, 3.67, 20.71], [0.65, 10.11, 20.71], [6.13, 1.05, 20.76], [4.07, 7.49, 20.76], [1.75, 7.17, 21.24], [1.65, 0.73, 21.24], [3.43, 2.19, 21.4], [6.79, 8.65, 21.43], [2.38, 4.95, 21.82], [1.09, 11.43, 21.73], [4.33, 9.88, 22.18], [5.84, 3.46, 22.19], [3.3, 12.68, 22.68], [6.8, 6.26, 22.39], [5.03, 7.7, 22.66], [5.17, 1.28, 22.65], [0.74, 1.12, 23.19], [2.7, 7.46, 23.29], [4.14, 11.22, 23.23], [6.18, 4.82, 23.17], [2.52, 5.36, 24.15], [1.2, 11.92, 24.03], [5.65, 11.99, 23.73], [4.75, 5.56, 23.92], [0.36, 4.54, 24.6], [3.29, 10.87, 24.73], [2.77, 3.18, 24.74], [0.76, 9.81, 24.46], [4.97, 8.27, 24.87], [5.32, 1.82, 24.82], [0.75, 2.2, 25.15], [2.64, 8.6, 25.21], [6.39, 9.09, 25.52], [4.01, 2.53, 25.77], [3.13, 6.49, 26.0], [0.47, 0.09, 25.83], [5.2, 12.46, 25.91], [5.56, 6.01, 26.08], [0.54, 7.7, 26.0], [3.4, 0.96, 26.34], [5.77, 10.34, 26.57], [4.82, 3.84, 26.57], [1.26, 0.35, 46.93], [4.78, 0.87, 46.36], [3.1, 4.13, 46.29], [4.66, 2.88, 45.73], [3.07, 12.66, 45.87], [2.59, 1.75, 45.08], [5.99, 11.06, 46.07], [6.52, 0.21, 45.36], [1.42, 3.52, 45.18], [6.57, 2.33, 44.92], [1.4, 12.01, 44.65], [4.31, 3.01, 43.65], [4.13, 12.32, 44.0], [1.44, 3.44, 42.99], [6.46, 0.31, 43.05], [1.31, 11.98, 42.5], [6.49, 2.36, 42.58], [5.85, 4.32, 42.13], [2.39, 0.93, 42.28], [3.1, 2.87, 41.83], [4.75, 12.57, 41.93], [3.1, 11.41, 41.41], [4.83, 1.75, 41.42], [0.56, 11.96, 40.54], [0.56, 2.3, 40.53], [4.84, 12.52, 39.65], [3.1, 2.86, 39.65], [4.8, 1.72, 39.2], [3.15, 11.38, 39.19], [2.26, 0.38, 38.87], [5.66, 3.61, 38.87], [6.54, 11.93, 38.54], [1.39, 2.27, 38.54], [6.5, 1.13, 38.08], [1.43, 4.34, 38.09], [3.97, 1.68, 37.2], [3.96, 11.33, 37.2], [1.43, 2.24, 36.32], [6.5, 11.89, 36.32], [1.39, 4.31, 35.87], [6.55, 1.09, 35.86], [5.66, 2.97, 35.53], [2.26, 12.64, 35.54], [3.14, 1.64, 35.21], [4.79, 11.3, 35.21], [3.1, 3.72, 34.75], [4.83, 0.5, 34.75], [0.56, 4.27, 33.87], [0.56, 1.05, 33.87], [4.8, 11.26, 32.97], [3.05, 1.62, 32.99], [4.71, 0.47, 32.54], [3.05, 3.72, 32.58], [2.26, 12.04, 32.12], [5.76, 2.27, 32.35], [6.44, 4.2, 31.88], [1.33, 1.07, 31.86], [6.45, 12.75, 31.49], [1.39, 3.14, 31.41], [4.02, 0.45, 30.48], [4.16, 3.57, 30.81], [1.27, 0.97, 29.63], [6.39, 4.32, 29.71], [1.23, 3.17, 29.18], [6.3, 12.78, 29.36], [5.64, 1.82, 28.7], [1.97, 11.53, 28.37], [3.04, 0.54, 28.48], [4.59, 3.84, 28.71], [3.03, 2.59, 28.39], [4.71, 12.16, 28.14], [0.65, 2.98, 27.16], [1.26, 6.78, 46.93], [4.78, 7.31, 46.36], [3.1, 10.57, 46.29], [4.66, 9.32, 45.73], [3.07, 6.22, 45.87], [2.59, 8.19, 45.08], [5.99, 4.62, 46.07], [6.52, 6.65, 45.36], [1.42, 9.96, 45.18], [6.57, 8.77, 44.92], [1.4, 5.57, 44.65], [4.31, 9.45, 43.65], [4.13, 5.88, 44.0], [1.44, 9.87, 42.99], [6.46, 6.75, 43.05], [1.31, 5.54, 42.5], [6.49, 8.8, 42.58], [5.85, 10.76, 42.13], [2.39, 7.37, 42.28], [3.1, 9.31, 41.83], [4.75, 6.13, 41.93], [3.1, 4.97, 41.41], [4.83, 8.19, 41.42], [0.56, 5.52, 40.54], [0.56, 8.74, 40.53], [4.84, 6.08, 39.65], [3.1, 9.3, 39.65], [4.8, 8.16, 39.2], [3.15, 4.94, 39.19], [2.26, 6.82, 38.87], [5.66, 10.05, 38.87], [6.54, 5.49, 38.54], [1.39, 8.71, 38.54], [6.5, 7.57, 38.08], [1.43, 10.78, 38.09], [3.97, 8.12, 37.2], [3.96, 4.89, 37.2], [1.43, 8.68, 36.32], [6.5, 5.45, 36.32], [1.39, 10.75, 35.87], [6.55, 7.53, 35.86], [5.66, 9.41, 35.53], [2.26, 6.2, 35.54], [3.14, 8.08, 35.21], [4.79, 4.86, 35.21], [3.1, 10.16, 34.75], [4.83, 6.94, 34.75], [0.56, 10.71, 33.87], [0.56, 7.49, 33.87], [4.81, 4.83, 33.05], [3.09, 8.08, 33.0], [4.77, 6.91, 32.55], [3.12, 10.14, 32.53], [2.45, 5.67, 32.12], [5.57, 8.85, 32.13], [6.54, 10.68, 31.89], [1.42, 7.47, 31.85], [6.55, 6.32, 31.54], [1.42, 9.55, 31.44], [4.26, 7.15, 30.49], [3.64, 10.16, 30.27], [1.37, 7.51, 29.61], [6.47, 10.63, 29.65], [1.52, 9.62, 29.24], [6.25, 6.5, 29.42], [5.91, 8.31, 28.35], [2.44, 4.99, 29.26], [2.66, 6.73, 28.05], [4.72, 10.03, 28.41], [2.96, 8.96, 27.76], [4.68, 5.95, 28.16], [0.53, 5.75, 27.6]], "largest_force_eV_per_A": 0.026}, "notes_on_the_results": {"warnings": ["InOF's bare levels, and so the dipole, are those of its partly filled plane, and may be far from a real surface's. So may the line-up, where the crystals hardly bond.", "The joined cell has rearranged, moving an atom of F in InOF by 3.2 Å, and another search could end elsewhere."]}, "run_times": ["structure search with the learned potential PET-MAD and D3 (272 atoms): 1,245 s on 16 vCPUs (AMD EPYC).", "r²SCAN+rVV10 potentials and edges of a bulk crystal in our DFT code, 2 runs (12 to 32 atoms): 18 to 24 s each on 16 vCPUs (AMD EPYC, Intel Xeon).", "HSE06 band edges of a bulk crystal in our DFT code (32 atoms): 8 s on 60 vCPUs (AMD EPYC).", "HSE06 band edges of a bulk crystal in our DFT code (12 atoms): 10 s on 16 vCPUs (AMD EPYC).", "r²SCAN+rVV10 relaxation of a slab in our DFT code (272 atoms): 1,405 s on 60 vCPUs (AMD EPYC).", "r²SCAN+rVV10 single point of a slab in our DFT code (272 atoms): 372 s on 60 vCPUs (Intel Xeon).", "r²SCAN+rVV10 relaxation of a slab in our DFT code, 2 runs (128 to 144 atoms): 155 to 715 s each on 16 vCPUs (AMD EPYC, Intel Xeon).", "r²SCAN+rVV10 single point of a slab in our DFT code, 2 runs (128 to 144 atoms): 67 to 70 s each on 16 vCPUs (AMD EPYC)."]}